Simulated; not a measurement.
{"formula": "Ta3MnAl2C", "space_group": "Fd-3m", "property": "magnetocrystalline anisotropy and orbital moments", "method": {"name": "r²SCAN with spin–orbit coupling, by second variation with a local stand-in for r²SCAN's exchange–correlation kernel in the spins' response", "program": "dft", "known_error": "We haven't tested its orbital moments against measurements."}, "notes": ["Orbital moments are means over a site's atoms, within atomic spheres, in second variation, and positive where parallel to the atom's spin.", "The finest k-mesh has 125 points, with 214 empty bands and a smearing of 0.1 eV.", "The remaining notes are on the crystal's structure and ground state.", "r²SCAN can give a metal moments that are too large, or that the real one lacks, and can choose the wrong order."], "caution": "The crystal's structure or ground state is in some doubt; see the notes after the results.", "structure": {"origin_choice": 2, "cell": {"a": 11.657}, "sites": [["Ta", "48f", 0.4346, 0.125, 0.125], ["Mn", "16c", 0, 0, 0], ["Al", "32e", 0.209, 0.209, 0.209], ["C", "16d", 0.5, 0.5, 0.5]], "relaxed_in": "r²SCAN", "starting_structure": "a guess, made by putting other elements into another crystal's structure, and relaxing or resizing it with learned potentials"}, "values": {"anisotropy_constant_MJ_per_m3": null, "spin_magnetisation_T": 0.27, "orbital_moments_μB": {"spins along a": {"Ta": -0.007, "Mn": 0.067}}}, "ground_state": {"method": "r²SCAN", "program": "dft", "energy_above_hull_meV_per_atom": 0, "magnetic_order": "ferromagnetic", "kind_of_order_is_decided_in_this_method": false}, "notes_on_the_results": {"notes": ["Spin–orbit coupling is added to the collinear state by second variation. In r²SCAN the spin moments within atomic spheres are Ta −0.07, Mn 2.78, C −0.04 μB.", "The crystal and its order are cubic, so to second order in the coupling no direction is favoured. The fourth-order constant that is left isn't calculated. In a metal it is usually some hundredths of a MJ/m³, but can be much more where an atom has a large orbital moment.", "The remaining notes are on the crystal's structure and ground state.", "The magnetic order is undecided, since the lowest states are too close to rank with confidence."]}, "run_times": {"this_property": ["r²SCAN single point with force-theorem magnetic anisotropy (28 atoms, 5×5×5 k-mesh, spin-polarised): 56 s on 16 vCPUs (AMD EPYC)."]}}